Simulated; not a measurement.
{"material": "P4₂/mnm TiO₂(110) on P4₂/nmc ZrO₂(100)", "family": "junctions of semiconductors and insulators", "design": {"substrate": "ZrO2 P4_2/nmc", "film": "TiO2", "fit": 1}, "method": "One abrupt interface between two stoichiometric slabs in vacuum, at 0 K, with the film strained to the substrate. Indices are on the axes of each space group's standard setting. Each crystal was relaxed beforehand in r²SCAN+rVV10 in VASP. The learned potential PET-MAD ranked its faces and endings, and with D3 chose the arrangement, and but for magnetic metals and some other magnets set the film's thinning and inner displacements and each slab's far face, which DFT holds as they are. r²SCAN+rVV10 in our DFT code (PAW, 480 eV, dipole correction) relaxed up to 6 Å on each side of the interface, and the same atoms of each slab alone, for up to three pairs of endings. The values are those of the pair with the highest work of separation less the cost of its two cuts, which is the potential's less what the bare slabs gain in DFT. Band edges are those of the unstrained bulk crystals in HSE06, plus any spin–orbit shift from r²SCAN in VASP, lined up by the atoms' potentials in each slab's middle, and followed to the interface along any field there.", "check_against_measurements": {"summary": "The valence offsets were compared with published measurements on 103 pairs, whatever face was measured, and the conduction offsets on 40, many of them derived from measured gaps. They were 0.91 and 0.93 eV off (root mean square). Half of the valence offsets were within 0.38 eV, but 19 missed by over 1 eV, and the worst by 3.9 eV. Sorted afterwards, those with a face that is said to be made neutral by a partly filled plane, or with a warning of a field, did no better than predicting no change, and those with a gap of over 6 eV were about 1.2 eV off. The work and the dipole are unchecked. About a fifth of the library was added after this comparison: most of its magnets, ordered alloys and semimetals, every crystal of over 24 atoms, and those with Pr, Nd or a noble gas.", "properties": {"valence offset": {"bar": "missed, with a mean error in a change of 0.92 eV, against a bar of 0.35 and 1.76 for predicting no change", "least_change_taken_as_resolved": "0.95 eV"}, "conduction offset": {"bar": "missed, with a mean error in a change of 0.70 eV, against a bar of 0.35 and 1.42 for predicting no change", "least_change_taken_as_resolved": "0.95 eV"}}}, "warnings": ["Nothing tests how far the two crystals would react in time, or whether this interface could be grown. Other faces, endings or oxygen contents can give very different values."], "caution": "Some of these results are doubtful; see the notes after them.", "substrate": {"formula": "ZrO2", "space_group": "P4_2/nmc", "lattice_lengths_A": [3.596, 3.596, 5.201], "face": "(100)", "cells_in_the_ending": 1, "outer_planes_before_relaxing": "ZrO₂, ZrO₂ at 1.8 Å", "on_the_relaxed_bare_face": "each element's outermost atom lies at a depth of 0.0 Å for O and 0.3 Å for Zr", "hse06_gap_eV": 5.69, "r2scan_rvv10_gap_without_spin_orbit_coupling_eV": 4.58, "spin_orbit_coupling_included": true, "bare_ionisation_energy_eV": 7.11, "bare_electron_affinity_eV": 1.42}, "film": {"formula": "TiO2", "space_group": "P4_2/mnm", "lattice_lengths_A": [4.587, 4.587, 2.957], "face": "(110)", "cells_in_the_ending": 1, "outer_planes_before_relaxing": "O, Ti₂O₂ at 1.3 Å, O at 2.5 Å", "on_the_relaxed_bare_face": "each element's outermost atom lies at a depth of 0.0 Å for O and 1.1 Å for Ti", "note": "The lattice lengths are the unstrained crystal's, and the bare levels the strained film's.", "hse06_gap_eV": 3.37, "r2scan_rvv10_gap_without_spin_orbit_coupling_eV": 2.21, "spin_orbit_coupling_included": false, "bare_ionisation_energy_eV": 8.09, "bare_electron_affinity_eV": 4.72}, "fit": "3 cells of TiO₂(110) on 3 of ZrO₂(100), with [1-10] along [011], in 56.1 Å² and 207 atoms; the film is strained by +0.4% and −2.9% in the plane and +0.2% along its normal", "values": {"valence_offset_eV": 0.64, "conduction_offset_eV": -1.68, "work_of_separation_J_per_m2": 1.29, "shortest_distance_across_A": 1.74, "interface_dipole_eV": 1.62, "alignment": "straddling (type I), with the lower conduction edge in TiO₂ and the higher valence edge in TiO₂"}, "standard_errors": {}, "definitions": {"valence_offset_eV": "The film's valence edge less the substrate's.", "conduction_offset_eV": "The film's conduction edge less the substrate's.", "work_of_separation_J_per_m2": "The energy to part the interface into two relaxed slabs, with the film still strained.", "shortest_distance_across_A": "The shortest distance between an atom of the substrate and one of the film.", "interface_dipole_eV": "How far joining raises the film's levels against the substrate's, from where a common vacuum level puts them."}, "search": ["the learned potential PET-MAD, with D3's dispersion, relaxed 32 placings, and has a work of separation of 1.41 J/m² for this one", "ZrO₂ ends, before relaxing and in one cell of its face, in ZrO₂, ZrO₂ at 1.8 Å", "TiO₂ ends, before relaxing and in one cell of its face, in O, Ti₂O₂ at 1.3 Å, O at 2.5 Å"], "other_endings": [], "bonding": "shortest distance across 1.74 Å (Ti–O, the film's atom first); contacts within 1.17 times their covalent radii and 0.7 Å of both atoms' shortest: Ti–O 1.8 per nm² at 1.74 Å, O–Zr 3.6 per nm² at 2.15–2.25 Å", "structure": {"cell_A": [[3.596, 5.201, 0.0], [-7.192, 5.201, 0.0], [0.0, 0.0, 53.76]], "symbols": "Zr O O Zr O O Zr O O Zr O O Zr O O Zr O O Zr O O Zr O O Zr O O Zr O O Zr O O Zr O O Zr O O Zr O O Zr O O Zr O O Zr O O Zr O O Zr O O Zr O O Zr O O Zr O O Zr O O Zr O O Zr O O Zr O O Zr O O Zr O O Zr O O Zr O O Zr O O Zr O O Zr O O O Ti Ti O O O O Ti Ti O O O O Ti Ti O O O O Ti Ti O O O O Ti Ti O O O O Ti Ti O O O O Ti Ti O O O O Ti Ti O O O O Ti Ti O O O O Ti Ti O O O O Ti Ti O O O O Ti Ti O O O O Ti Ti O O O O Ti Ti O O O O Ti Ti O O O O Ti Ti O O O O Ti Ti O O O O Ti Ti O O O", "substrate_atoms": 99, "positions_from_the_learned_potential_A": [[-3.6, 7.31, 7.69], [-1.8, 6.18, 7.35], [-1.8, 8.63, 7.4], [-1.8, 4.76, 8.95], [-3.59, 5.95, 9.21], [-3.6, 8.59, 9.24], [-3.59, 7.75, 11.17], [-1.8, 6.8, 11.17], [-5.4, 4.19, 11.02], [-1.8, 5.2, 12.86], [-3.6, 6.24, 12.86], [-3.6, 8.84, 12.86], [-3.6, 7.8, 14.66], [-1.8, 6.76, 14.66], [-5.39, 4.16, 14.66], [-1.8, 5.2, 16.45], [-3.6, 6.24, 16.45], [-3.6, 8.84, 16.45], [-3.6, 7.8, 18.25], [-1.8, 6.76, 18.25], [-5.39, 4.16, 18.25], [-1.8, 5.2, 20.05], [-3.6, 6.24, 20.05], [-3.6, 8.84, 20.05], [-3.61, 7.8, 21.82], [-1.84, 6.87, 21.6], [-5.41, 4.19, 21.92], [-1.69, 4.91, 23.91], [-3.43, 6.14, 23.61], [-3.88, 8.82, 23.68], [-3.36, 7.57, 25.21], [-1.67, 6.39, 25.57], [-1.75, 8.97, 25.21], [-0.0, 2.11, 7.69], [-5.39, 6.18, 7.35], [1.8, 3.43, 7.4], [-5.39, 4.76, 8.95], [0.0, 0.75, 9.21], [-0.0, 3.39, 9.24], [0.0, 2.55, 11.17], [-5.39, 6.8, 11.17], [1.8, 4.19, 11.02], [-5.39, 5.2, 12.86], [0.0, 1.04, 12.86], [0.0, 3.64, 12.86], [0.0, 2.6, 14.66], [-5.39, 6.76, 14.66], [1.8, 4.16, 14.66], [-5.39, 5.2, 16.45], [0.0, 1.04, 16.45], [0.0, 3.64, 16.45], [0.0, 2.6, 18.25], [-5.39, 6.76, 18.25], [1.8, 4.16, 18.25], [-5.39, 5.2, 20.05], [0.0, 1.04, 20.05], [0.0, 3.64, 20.05], [0.02, 2.63, 21.86], [-5.38, 6.76, 21.87], [1.73, 4.12, 21.75], [-5.32, 5.21, 23.76], [-0.04, 0.98, 23.62], [0.22, 3.62, 23.81], [-0.23, 2.12, 25.42], [-5.39, 6.79, 25.22], [-3.94, 8.19, 26.99], [-0.0, 7.31, 7.69], [1.8, 6.18, 7.35], [-1.8, 3.43, 7.4], [1.8, 4.76, 8.95], [0.0, 5.95, 9.21], [-3.6, 3.39, 9.24], [0.0, 7.75, 11.17], [-1.8, 1.6, 11.17], [-1.8, 4.19, 11.02], [1.8, 5.2, 12.86], [0.0, 6.24, 12.86], [-3.6, 3.64, 12.86], [-3.6, 2.6, 14.66], [-1.8, 1.56, 14.66], [-1.8, 4.16, 14.66], [1.8, 5.2, 16.45], [0.0, 6.24, 16.45], [-3.6, 3.64, 16.45], [-3.6, 2.6, 18.25], [-1.8, 1.56, 18.25], [-1.8, 4.16, 18.25], [1.8, 5.2, 20.05], [0.0, 6.24, 20.05], [-3.6, 3.64, 20.05], [-0.07, 7.78, 21.83], [-1.8, 1.53, 21.88], [-1.63, 4.19, 21.9], [1.71, 5.22, 23.49], [-0.13, 6.24, 23.48], [-3.45, 3.59, 23.64], [0.0, 7.69, 25.39], [1.61, 6.19, 25.35], [-1.69, 3.57, 25.43], [-3.83, 7.85, 46.41], [-5.63, 5.25, 44.9], [2.17, 3.51, 45.35], [3.27, 5.14, 45.24], [1.05, 1.89, 45.25], [-3.84, 7.85, 43.85], [-5.63, 5.26, 43.11], [-3.83, 7.85, 42.01], [0.36, 0.92, 41.74], [1.42, 2.49, 41.88], [2.88, 4.55, 41.89], [-5.64, 5.25, 40.57], [-3.84, 7.86, 39.88], [-5.64, 5.25, 38.6], [2.16, 3.52, 38.6], [3.24, 5.11, 38.6], [1.07, 1.93, 38.6], [-3.84, 7.85, 37.32], [-5.64, 5.26, 36.63], [-3.84, 7.86, 35.35], [0.36, 0.92, 35.35], [1.44, 2.51, 35.35], [2.87, 4.53, 35.35], [-5.64, 5.25, 34.08], [-3.84, 7.86, 33.38], [-5.62, 5.25, 31.96], [2.2, 3.48, 32.11], [3.22, 5.11, 32.07], [1.06, 1.94, 32.08], [-3.84, 7.85, 30.86], [-5.57, 5.26, 30.12], [-3.83, 7.89, 28.69], [0.42, 0.9, 28.73], [1.44, 2.56, 28.91], [2.81, 4.62, 28.92], [-5.65, 5.23, 27.6], [0.96, 4.38, 46.41], [-0.84, 1.78, 44.9], [-0.23, 5.24, 45.35], [0.87, 6.87, 45.24], [-1.35, 3.62, 45.25], [0.95, 4.38, 43.85], [-0.84, 1.79, 43.11], [0.96, 4.39, 42.01], [-2.04, 2.66, 41.74], [-0.97, 4.22, 41.88], [0.49, 6.29, 41.89], [-0.84, 1.78, 40.57], [0.96, 4.39, 39.88], [-0.84, 1.79, 38.6], [-0.24, 5.25, 38.6], [0.84, 6.84, 38.6], [-1.33, 3.67, 38.6], [0.95, 4.39, 37.32], [-0.84, 1.79, 36.63], [0.96, 4.39, 35.35], [-2.04, 2.65, 35.35], [-0.96, 4.24, 35.35], [0.47, 6.27, 35.35], [-0.84, 1.78, 34.08], [0.96, 4.39, 33.38], [-0.85, 1.77, 32.09], [-0.25, 5.25, 32.29], [0.82, 6.84, 32.08], [-1.32, 3.67, 32.12], [0.91, 4.41, 30.88], [-0.9, 1.84, 30.1], [0.97, 4.39, 29.11], [-2.0, 2.65, 28.84], [-0.93, 4.27, 28.62], [0.48, 6.23, 28.66], [-0.61, 1.87, 27.47], [-1.43, 6.12, 46.41], [-3.24, 3.52, 44.9], [-2.63, 6.98, 45.35], [-1.53, 8.61, 45.24], [-3.75, 5.35, 45.25], [-1.45, 6.11, 43.85], [-3.24, 3.52, 43.11], [-1.44, 6.12, 42.01], [-4.43, 4.39, 41.74], [-3.37, 5.95, 41.88], [-1.91, 8.02, 41.89], [-3.24, 3.52, 40.57], [-1.44, 6.12, 39.88], [-3.24, 3.52, 38.6], [-2.64, 6.99, 38.6], [-1.56, 8.58, 38.6], [-3.72, 5.4, 38.6], [-1.44, 6.12, 37.32], [-3.24, 3.52, 36.63], [-1.44, 6.12, 35.35], [-4.44, 4.39, 35.35], [-3.35, 5.98, 35.35], [-1.93, 8.0, 35.35], [-3.24, 3.52, 34.08], [-1.44, 6.12, 33.38], [-3.22, 3.53, 32.08], [-2.68, 7.03, 32.09], [-1.53, 8.55, 32.06], [-3.7, 5.39, 32.1], [-1.44, 6.07, 30.83], [-3.15, 3.53, 30.04], [-1.44, 6.11, 29.05], [-4.4, 4.35, 28.58], [-3.28, 5.95, 28.62], [-1.9, 7.96, 28.88], [-3.39, 3.32, 27.4]], "relaxed_positions_A": [[-3.6, 7.31, 7.69], [-1.8, 6.18, 7.35], [-1.8, 8.63, 7.4], [-1.8, 4.76, 8.95], [-3.59, 5.95, 9.21], [-3.6, 8.59, 9.24], [-3.59, 7.75, 11.17], [-1.8, 6.8, 11.17], [-5.4, 4.19, 11.02], [-1.8, 5.2, 12.86], [-3.6, 6.24, 12.86], [-3.6, 8.84, 12.86], [-3.6, 7.8, 14.66], [-1.8, 6.76, 14.66], [-5.39, 4.16, 14.66], [-1.8, 5.2, 16.45], [-3.6, 6.24, 16.45], [-3.6, 8.84, 16.45], [-3.6, 7.8, 18.25], [-1.8, 6.76, 18.25], [-5.39, 4.16, 18.25], [-1.8, 5.2, 20.05], [-3.6, 6.24, 20.05], [-3.6, 8.84, 20.05], [-3.61, 7.8, 21.82], [-1.83, 6.85, 21.62], [-5.42, 4.17, 21.92], [-1.69, 4.9, 23.92], [-3.43, 6.14, 23.61], [-3.89, 8.81, 23.7], [-3.37, 7.55, 25.22], [-1.67, 6.38, 25.6], [-1.74, 8.95, 25.21], [-0.0, 2.11, 7.69], [-5.39, 6.18, 7.35], [1.8, 3.43, 7.4], [-5.39, 4.76, 8.95], [0.0, 0.75, 9.21], [-0.0, 3.39, 9.24], [0.0, 2.55, 11.17], [-5.39, 6.8, 11.17], [1.8, 4.19, 11.02], [-5.39, 5.2, 12.86], [0.0, 1.04, 12.86], [0.0, 3.64, 12.86], [0.0, 2.6, 14.66], [-5.39, 6.76, 14.66], [1.8, 4.16, 14.66], [-5.39, 5.2, 16.45], [0.0, 1.04, 16.45], [0.0, 3.64, 16.45], [0.0, 2.6, 18.25], [-5.39, 6.76, 18.25], [1.8, 4.16, 18.25], [-5.39, 5.2, 20.05], [0.0, 1.04, 20.05], [0.0, 3.64, 20.05], [0.03, 2.62, 21.85], [-5.38, 6.75, 21.88], [1.73, 4.1, 21.75], [-5.31, 5.19, 23.76], [-0.04, 0.97, 23.62], [0.23, 3.61, 23.83], [-0.23, 2.11, 25.41], [-5.39, 6.76, 25.23], [-3.94, 8.21, 26.99], [-0.0, 7.31, 7.69], [1.8, 6.18, 7.35], [-1.8, 3.43, 7.4], [1.8, 4.76, 8.95], [0.0, 5.95, 9.21], [-3.6, 3.39, 9.24], [0.0, 7.75, 11.17], [-1.8, 1.6, 11.17], [-1.8, 4.19, 11.02], [1.8, 5.2, 12.86], [0.0, 6.24, 12.86], [-3.6, 3.64, 12.86], [-3.6, 2.6, 14.66], [-1.8, 1.56, 14.66], [-1.8, 4.16, 14.66], [1.8, 5.2, 16.45], [0.0, 6.24, 16.45], [-3.6, 3.64, 16.45], [-3.6, 2.6, 18.25], [-1.8, 1.56, 18.25], [-1.8, 4.16, 18.25], [1.8, 5.2, 20.05], [0.0, 6.24, 20.05], [-3.6, 3.64, 20.05], [-0.07, 7.77, 21.82], [-1.8, 1.52, 21.88], [-1.62, 4.18, 21.92], [1.71, 5.21, 23.49], [-0.13, 6.26, 23.51], [-3.45, 3.6, 23.63], [-0.01, 7.67, 25.35], [1.63, 6.17, 25.36], [-1.7, 3.55, 25.44], [-3.84, 7.85, 46.42], [-5.64, 5.25, 44.9], [2.16, 3.51, 45.36], [3.26, 5.14, 45.24], [1.04, 1.89, 45.26], [-3.85, 7.85, 43.86], [-5.64, 5.26, 43.12], [-3.84, 7.85, 42.01], [0.35, 0.92, 41.75], [1.42, 2.49, 41.89], [2.88, 4.55, 41.89], [-5.65, 5.25, 40.58], [-3.85, 7.85, 39.89], [-5.64, 5.25, 38.61], [2.15, 3.52, 38.61], [3.23, 5.11, 38.61], [1.06, 1.93, 38.61], [-3.85, 7.85, 37.33], [-5.64, 5.25, 36.64], [-3.85, 7.85, 35.36], [0.35, 0.92, 35.36], [1.43, 2.51, 35.36], [2.86, 4.53, 35.36], [-5.65, 5.25, 34.08], [-3.85, 7.85, 33.39], [-5.63, 5.25, 32.02], [2.2, 3.48, 32.11], [3.22, 5.11, 32.08], [1.05, 1.94, 32.09], [-3.84, 7.84, 30.86], [-5.58, 5.26, 30.15], [-3.83, 7.9, 28.69], [0.45, 0.87, 28.79], [1.44, 2.55, 28.89], [2.8, 4.61, 28.92], [-5.66, 5.22, 27.62], [0.96, 4.38, 46.42], [-0.85, 1.78, 44.9], [-0.24, 5.24, 45.36], [0.86, 6.87, 45.24], [-1.36, 3.62, 45.26], [0.94, 4.38, 43.86], [-0.85, 1.79, 43.12], [0.95, 4.38, 42.01], [-2.05, 2.66, 41.75], [-0.98, 4.22, 41.89], [0.48, 6.28, 41.89], [-0.85, 1.78, 40.58], [0.95, 4.39, 39.89], [-0.85, 1.78, 38.61], [-0.25, 5.25, 38.61], [0.83, 6.84, 38.61], [-1.34, 3.66, 38.61], [0.95, 4.38, 37.33], [-0.85, 1.79, 36.64], [0.95, 4.39, 35.36], [-2.05, 2.65, 35.36], [-0.97, 4.24, 35.36], [0.46, 6.27, 35.36], [-0.85, 1.78, 34.08], [0.95, 4.39, 33.39], [-0.86, 1.78, 32.07], [-0.25, 5.25, 32.28], [0.81, 6.84, 32.09], [-1.33, 3.66, 32.12], [0.9, 4.4, 30.89], [-0.91, 1.84, 30.11], [0.95, 4.38, 29.11], [-1.97, 2.61, 28.75], [-0.94, 4.27, 28.64], [0.47, 6.22, 28.67], [-0.65, 1.87, 27.51], [-1.44, 6.11, 46.42], [-3.25, 3.51, 44.9], [-2.64, 6.97, 45.36], [-1.54, 8.61, 45.24], [-3.76, 5.35, 45.26], [-1.45, 6.11, 43.86], [-3.25, 3.52, 43.12], [-1.44, 6.12, 42.01], [-4.44, 4.39, 41.75], [-3.38, 5.95, 41.89], [-1.92, 8.02, 41.89], [-3.25, 3.52, 40.58], [-1.45, 6.12, 39.89], [-3.25, 3.52, 38.61], [-2.65, 6.99, 38.61], [-1.56, 8.57, 38.61], [-3.73, 5.4, 38.61], [-1.45, 6.12, 37.33], [-3.25, 3.52, 36.64], [-1.45, 6.12, 35.36], [-4.44, 4.39, 35.36], [-3.36, 5.97, 35.36], [-1.93, 8.0, 35.36], [-3.25, 3.52, 34.08], [-1.45, 6.12, 33.39], [-3.23, 3.53, 32.0], [-2.69, 7.02, 32.09], [-1.55, 8.56, 32.07], [-3.71, 5.39, 32.11], [-1.45, 6.07, 30.84], [-3.16, 3.53, 30.05], [-1.45, 6.11, 29.04], [-4.39, 4.33, 28.61], [-3.29, 5.96, 28.63], [-1.9, 7.95, 28.88], [-3.37, 3.3, 27.43]], "largest_force_eV_per_A": 0.076}, "notes_on_the_results": {"warnings": ["In the slab of TiO₂, the elements' potentials have shifted from the bulk's by amounts that differ by 0.27 eV, and their mean places its edges.", "The joined cell has rearranged, moving an atom of O in ZrO₂ by 2.4 Å, and another search could end elsewhere.", "The crystals have begun to react or mix, and the values include that. These atoms have lost at least half of their shortest bonds to their own crystal, and are bonded to the other: 1 O of ZrO₂ (from Zr to Ti)."]}, "run_times": ["structure search with the learned potential PET-MAD and D3 (207 atoms): 352 s on 16 vCPUs (AMD EPYC).", "r²SCAN+rVV10 potentials and edges of a bulk crystal in our DFT code, 2 runs (6 atoms): 4 s each on 16 vCPUs (AMD EPYC).", "HSE06 band edges of a bulk crystal in our DFT code, 2 runs (6 atoms): 6 s each on 16 vCPUs (AMD EPYC).", "r²SCAN+rVV10 relaxation of a slab in our DFT code, 3 runs (99 to 207 atoms): 57 to 844 s each on 16 vCPUs (AMD EPYC).", "r²SCAN+rVV10 single point of a slab in our DFT code, 3 runs (99 to 207 atoms): 57 to 735 s each on 16 vCPUs (Intel Xeon)."]}